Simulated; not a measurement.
{"material": "P6₃/mmc Nd(0001) on R-3m KErTe₂(10-14)", "family": "metals on semiconductors and insulators", "design": {"substrate": "KErTe2", "film": "Nd", "fit": 1}, "method": "One abrupt interface between two stoichiometric slabs in vacuum, at 0 K, with the film strained to the substrate. Indices are on the axes of each space group's standard setting. Each crystal was relaxed beforehand in r²SCAN+rVV10 in VASP. The learned potential PET-MAD ranked its faces and endings, and with D3 chose the arrangement, and but for magnetic metals and some other magnets set the film's thinning and inner displacements and each slab's far face, which DFT holds as they are. r²SCAN+rVV10 in our DFT code (PAW, 480 eV, dipole correction) relaxed up to 6 Å on each side of the interface, and the same atoms of each slab alone, for up to three pairs of endings. The values are those of the pair with the highest work of separation less the cost of its two cuts, which is the potential's less what the bare slabs gain in DFT. Band edges are those of the unstrained bulk crystals in HSE06, plus any spin–orbit shift from r²SCAN in VASP, lined up by the atoms' potentials in each slab's middle, and followed to the interface along any field there.", "check_against_measurements": {"summary": "The barriers were compared with published measurements on 249 pairs, whatever face was measured and with a pair's two barriers related by its measured gap, and were 0.45 eV off for electrons and 0.53 for holes (root mean square), with the largest misses on wide gaps. Their differences between two substrates under one metal beat predicting none, though for electrons only narrowly without the gaps of over 5 eV, but those between two metals on one substrate didn't: they were 0.44 eV off against 0.38, though 70% of those measured at 0.2 eV or more had the right sign. The works were compared with those of 62 pairs, mostly from liquid drops on ceramics or glass and then raised by 28% (the median by which the solid metals' calculated surface energies exceed their liquids' measured surface tensions), and were 0.76 J/m² too high on average, most of all on nitrides, SiC and diamond, and their differences were worse than predicting none (1.04 against 0.54 J/m²). The dipole is unchecked. Where two metals' barriers were calculated to differ by 0.65 eV or more, the measured difference was typically a third of that, so a ranking of metals is the calculation's, and may not hold in real contacts. The 25 electron barriers that were calculated at 0.6 eV or less, with 1.5 eV or more for holes, were 0.5 eV too low on average. About a fifth of the library was added after this comparison: most of its magnets, ordered alloys and semimetals, every crystal of over 24 atoms, and those with Pr, Nd or a noble gas. Eleven electron barriers with those metals, seven of them Cr's, were then 0.77 eV off, or 0.43 without Cr on BN, which was 2.2 eV too low. Three more were stopped unfinished.", "properties": {"electron barrier": {"bar": "missed, with an error in a change of substrate of 0.63 eV, against a bar of 0.40 and 1.31 for predicting no change", "least_change_taken_as_resolved": "0.65 eV"}, "hole barrier": {"bar": "missed, with an error in a change of substrate of 0.80 eV, against a bar of 0.40 and 1.71 for predicting no change", "least_change_taken_as_resolved": "0.8 eV"}}, "failed": {"a barrier's change between two metals on one substrate": "an error of 0.44 eV, against a bar of 0.40 and 0.38 for predicting no change", "work of separation": "an error in a change of 1.04 J/m², against a bar of 0.45 and 0.54 for predicting no change"}}, "known_limit": "Against measurements of liquid metals on crystals with a gap, this method's works of separation did worse than predicting no change. They are those of ideal, clean faces, and can be many times the measured ones, above all on diamond, SiC and nitrides. Where our DFT code holds a lanthanide's 4f shell in the core, it uses pslibrary's PAW files with an added f projector. That projector was set by agreement with VASP, so a repeat in VASP isn't wholly independent.", "warnings": ["The 4f electrons of Nd and Er are held in the core, as for a trivalent atom, by pslibrary's PAW files with an added f projector that was set by agreement with VASP.", "Nothing tests how far the two crystals would react in time, or whether this interface could be grown. Other faces, endings or oxygen contents can give very different values."], "caution": "Some of these results are doubtful; see the notes after them.", "substrate": {"formula": "KErTe2", "space_group": "R-3m", "lattice_lengths_A": [4.428, 4.428, 24.321], "face": "(10-14)", "cells_in_the_ending": 1, "outer_planes_before_relaxing": "KErTe, Te at 0.3 Å", "on_the_relaxed_bare_face": "each element's outermost atom lies at a depth of 0.0 Å for Te, 0.1 Å for K and 0.5 Å for Er", "hse06_gap_eV": 1.65, "r2scan_rvv10_gap_without_spin_orbit_coupling_eV": 1.6, "spin_orbit_coupling_included": true, "bare_ionisation_energy_eV": 4.56, "bare_electron_affinity_eV": 2.92}, "film": {"formula": "Nd", "space_group": "P6_3/mmc", "lattice_lengths_A": [3.691, 3.691, 11.843], "face": "(0001)", "cells_in_the_ending": 1, "outer_planes_before_relaxing": "Nd, Nd at 3.0 Å", "note": "The lattice lengths are the unstrained crystal's, and the bare levels the strained film's.", "bare_work_function_eV": 3.38}, "fit": "11 cells of Nd(0001) on 3 of KErTe₂(10-14), with [5-4-10] along [20-2-1], in 127.3 Å² and 116 atoms; the film is strained by +1.8% and −3.6% in the plane and +1.1% along its normal", "values": {"electron_barrier_eV": 0.22, "hole_barrier_eV": 1.43, "work_of_separation_J_per_m2": 1.09, "shortest_distance_across_A": 3.27, "interface_dipole_eV": 0.24}, "standard_errors": {"electron_barrier_eV": 0.2, "hole_barrier_eV": 0.2, "interface_dipole_eV": 0.2}, "definitions": {"electron_barrier_eV": "The substrate's conduction edge less the Fermi level.", "hole_barrier_eV": "The Fermi level less the substrate's valence edge.", "work_of_separation_J_per_m2": "The energy to part the interface into two relaxed slabs, with the film still strained.", "shortest_distance_across_A": "The shortest distance between an atom of the substrate and one of the film.", "interface_dipole_eV": "How far joining raises the film's levels against the substrate's, from where a common vacuum level puts them.", "standard_errors": "Rough allowances for tied endings, a field in a slab, charge in r²SCAN's bands or a semimetal's gap on the k-mesh. They aren't statistical, and leave out the method's own error."}, "search": ["the learned potential PET-MAD, with D3's dispersion, relaxed 32 placings, and has a work of separation of 0.98 J/m² for this one", "KErTe₂ ends, before relaxing and in one cell of its face, in KErTe, Te at 0.3 Å", "Nd ends, before relaxing and in one cell of its face, in Nd, Nd at 3.0 Å", "the potential has no spin, and was given Y in place of Er and La in place of Nd"], "other_endings": [], "bonding": "shortest distance across 3.27 Å (Nd–Te, the film's atom first); contacts within 1.17 times their covalent radii and 0.7 Å of both atoms' shortest: Nd–Te 12.6 per nm² at 3.27–3.64 Å, Nd–Er 6.3 per nm² at 3.59–3.92 Å, Nd–K 5.5 per nm² at 3.68–3.99 Å", "structure": {"cell_A": [[0.0, 9.585, 0.0], [-13.285, 0.0, 0.0], [0.0, 0.0, 43.2]], "symbols": "Te K Er Te Te K Er Te Te K Er Te Te K Er Te Te K Er Te Te K Er Te Te K Er Te Te K Er Te Te K Er Te Te K Er Te Te K Er Te Te K Er Te Te K Er Te Te K Er Te Te K Er Te Te K Er Te Te K Er Te Te K Er Te Nd Nd Nd Nd Nd Nd Nd Nd Nd Nd Nd Nd Nd Nd Nd Nd Nd Nd Nd Nd Nd Nd Nd Nd Nd Nd Nd Nd Nd Nd Nd Nd Nd Nd Nd Nd Nd Nd Nd Nd Nd Nd Nd Nd", "substrate_atoms": 72, "positions_from_the_learned_potential_A": [[-8.86, 1.96, 7.42], [-6.64, 8.83, 7.55], [-6.64, 3.94, 7.93], [-4.43, 6.11, 7.81], [-6.65, 4.01, 10.9], [-4.43, 1.35, 10.9], [-4.43, 6.19, 10.92], [-6.64, 8.3, 11.08], [-8.86, 6.12, 14.04], [-6.64, 3.45, 14.21], [-6.64, 8.24, 14.21], [-4.43, 0.77, 14.38], [-6.64, 8.17, 17.28], [-4.43, 5.49, 17.45], [-4.43, 0.7, 17.45], [-6.64, 2.82, 17.63], [-8.87, 0.64, 20.55], [-6.63, 7.56, 20.71], [-6.65, 2.77, 20.72], [-4.42, 4.9, 20.88], [-6.69, 2.68, 24.01], [-8.91, 9.57, 23.72], [-8.84, 4.95, 23.91], [-6.62, 7.06, 24.4], [-4.43, 1.96, 7.42], [-2.21, 8.83, 7.55], [-2.22, 3.94, 7.93], [-0.0, 6.11, 7.81], [-2.22, 4.01, 10.9], [-13.29, 1.35, 10.9], [-0.0, 6.19, 10.92], [-2.22, 8.3, 11.08], [-4.43, 6.12, 14.04], [-2.21, 3.45, 14.21], [-2.21, 8.24, 14.21], [-0.0, 0.77, 14.38], [-2.21, 8.17, 17.28], [-0.0, 5.49, 17.45], [-0.0, 0.7, 17.45], [-2.21, 2.82, 17.63], [-4.43, 0.63, 20.57], [-2.22, 7.56, 20.7], [-2.21, 2.76, 20.71], [-0.01, 4.92, 20.85], [-2.16, 2.62, 24.06], [-4.45, 0.08, 23.78], [-4.48, 4.82, 23.91], [-2.27, 6.95, 24.34], [-13.28, 1.96, 7.42], [-11.07, 8.83, 7.55], [-11.07, 3.94, 7.93], [-8.86, 6.11, 7.81], [-11.07, 4.01, 10.9], [-8.86, 1.35, 10.9], [-8.86, 6.19, 10.92], [-11.07, 8.3, 11.08], [-13.29, 6.12, 14.04], [-11.07, 3.45, 14.21], [-11.07, 8.24, 14.21], [-8.86, 0.77, 14.38], [-11.07, 8.17, 17.28], [-8.86, 5.49, 17.45], [-8.86, 0.7, 17.45], [-11.07, 2.82, 17.63], [-13.27, 0.64, 20.55], [-11.07, 7.56, 20.68], [-11.07, 2.8, 20.69], [-8.85, 4.93, 20.87], [-11.05, 2.76, 23.98], [-13.28, 9.55, 23.7], [-0.03, 4.87, 23.87], [-11.13, 7.02, 24.37], [-5.9, 5.66, 35.78], [-5.49, 3.64, 32.91], [-7.84, 3.46, 29.94], [-5.17, 3.24, 27.2], [-8.32, 8.27, 35.78], [-7.9, 6.26, 32.91], [-10.53, 6.22, 29.98], [-7.78, 5.75, 27.41], [-7.11, 2.17, 35.78], [-6.7, 0.16, 32.91], [-9.19, 0.21, 29.9], [-6.76, 9.31, 27.05], [-11.94, 7.4, 35.78], [-11.53, 5.38, 32.91], [-0.46, 5.12, 29.91], [-11.22, 4.78, 26.89], [-10.73, 1.3, 35.78], [-10.32, 8.87, 32.91], [-12.93, 8.9, 29.67], [-10.22, 8.64, 27.28], [-9.53, 4.79, 35.78], [-9.11, 2.77, 32.91], [-11.28, 2.51, 29.83], [-8.94, 2.41, 26.67], [-2.28, 6.53, 35.78], [-1.87, 4.51, 32.91], [-4.43, 4.55, 29.92], [-2.13, 4.49, 26.87], [-1.07, 0.43, 35.78], [-0.66, 8.0, 32.91], [-2.8, 7.78, 29.85], [-0.28, 7.46, 26.95], [-13.15, 3.91, 35.78], [-12.74, 1.9, 32.91], [-1.96, 2.03, 29.82], [-12.9, 1.93, 26.75], [-4.69, 9.14, 35.78], [-4.28, 7.13, 32.91], [-6.72, 7.18, 29.95], [-4.36, 7.05, 26.98], [-3.49, 3.04, 35.78], [-3.07, 1.03, 32.91], [-5.35, 0.77, 29.73], [-2.58, 0.66, 27.12]], "relaxed_positions_A": [[-8.86, 1.96, 7.42], [-6.64, 8.83, 7.55], [-6.64, 3.94, 7.93], [-4.43, 6.11, 7.81], [-6.65, 4.01, 10.9], [-4.43, 1.35, 10.9], [-4.43, 6.19, 10.92], [-6.64, 8.3, 11.08], [-8.86, 6.12, 14.04], [-6.64, 3.45, 14.21], [-6.64, 8.24, 14.21], [-4.43, 0.77, 14.38], [-6.64, 8.17, 17.28], [-4.43, 5.49, 17.45], [-4.43, 0.7, 17.45], [-6.64, 2.82, 17.63], [-8.88, 0.61, 20.49], [-6.64, 7.49, 20.71], [-6.67, 2.71, 20.73], [-4.45, 4.8, 20.85], [-6.73, 2.57, 23.95], [-8.93, 9.45, 23.62], [-8.86, 4.84, 23.81], [-6.59, 6.92, 24.31], [-4.43, 1.96, 7.42], [-2.21, 8.83, 7.55], [-2.22, 3.94, 7.93], [-0.0, 6.11, 7.81], [-2.22, 4.01, 10.9], [-13.29, 1.35, 10.9], [-0.0, 6.19, 10.92], [-2.22, 8.3, 11.08], [-4.43, 6.12, 14.04], [-2.21, 3.45, 14.21], [-2.21, 8.24, 14.21], [0.0, 0.77, 14.38], [-2.21, 8.17, 17.28], [0.0, 5.49, 17.45], [0.0, 0.7, 17.45], [-2.21, 2.82, 17.63], [-4.44, 0.6, 20.49], [-2.24, 7.48, 20.69], [-2.23, 2.7, 20.72], [-0.02, 4.82, 20.81], [-2.18, 2.53, 23.92], [-4.47, -0.06, 23.64], [-4.47, 4.65, 23.84], [-2.27, 6.76, 24.28], [-13.28, 1.96, 7.42], [-11.07, 8.83, 7.55], [-11.07, 3.94, 7.93], [-8.86, 6.11, 7.81], [-11.07, 4.01, 10.9], [-8.86, 1.35, 10.9], [-8.86, 6.19, 10.92], [-11.07, 8.3, 11.08], [-13.29, 6.12, 14.04], [-11.07, 3.45, 14.21], [-11.07, 8.24, 14.21], [-8.86, 0.77, 14.38], [-11.07, 8.17, 17.28], [-8.86, 5.49, 17.45], [-8.86, 0.7, 17.45], [-11.07, 2.82, 17.63], [-13.28, 0.6, 20.48], [-11.09, 7.48, 20.67], [-11.08, 2.72, 20.7], [-8.88, 4.83, 20.83], [-11.04, 2.67, 23.99], [-13.29, 9.47, 23.61], [-0.02, 4.73, 23.78], [-11.17, 6.9, 24.27], [-5.72, 5.18, 35.73], [-5.31, 3.17, 32.86], [-7.43, 3.59, 29.86], [-5.27, 3.16, 27.05], [-8.13, 7.8, 35.73], [-7.72, 5.78, 32.86], [-9.91, 6.3, 29.87], [-7.77, 5.7, 27.12], [-6.93, 1.7, 35.73], [-6.51, -0.32, 32.86], [-8.6, 0.18, 29.89], [-6.68, 9.24, 26.9], [-11.76, 6.93, 35.73], [-11.34, 4.91, 32.86], [-0.13, 5.33, 29.84], [-11.26, 4.85, 26.84], [-10.55, 0.83, 35.73], [-10.14, 8.4, 32.86], [-12.33, 8.96, 29.77], [-10.16, 8.49, 27.07], [-9.34, 4.31, 35.73], [-8.93, 2.3, 32.86], [-10.96, 2.76, 29.72], [-8.91, 2.32, 26.66], [-2.1, 6.06, 35.73], [-1.68, 4.04, 32.86], [-3.83, 4.57, 29.91], [-1.95, 4.23, 26.81], [-0.89, -0.04, 35.73], [-0.47, 7.52, 32.86], [-2.51, 7.97, 29.76], [-0.38, 7.47, 26.85], [-12.97, 3.44, 35.73], [-12.55, 1.42, 32.86], [-1.42, 2.0, 29.73], [-12.69, 1.65, 26.78], [-4.51, 8.67, 35.73], [-4.1, 6.65, 32.86], [-6.22, 7.15, 29.83], [-4.31, 6.77, 26.86], [-3.3, 2.57, 35.73], [-2.89, 0.55, 32.86], [-4.96, 0.97, 29.77], [-2.77, 0.55, 26.85]], "largest_force_eV_per_A": 0.062}, "notes_on_the_results": {"warnings": ["The Fermi level has reached r²SCAN's own conduction band, whose carriers hold it back, so the barriers are less sure. The edges are read just behind the relaxed atoms."]}, "run_times": ["structure search with the learned potential PET-MAD and D3 (116 atoms): 203 s on 16 vCPUs (AMD EPYC).", "r²SCAN+rVV10 potentials and edges of a bulk crystal in our DFT code (4 atoms): 7 s on 16 vCPUs (AMD EPYC).", "HSE06 band edges of a bulk crystal in our DFT code (4 atoms): 27 s on 16 vCPUs (AMD EPYC).", "r²SCAN+rVV10 relaxation of a slab in our DFT code, 2 runs (72 to 116 atoms): 74 to 1,196 s each on 16 vCPUs (AMD EPYC).", "r²SCAN+rVV10 single point of a slab in our DFT code (116 atoms): 349 s on 60 vCPUs (AMD EPYC).", "r²SCAN+rVV10 single point of a slab in our DFT code (72 atoms): 131 s on 16 vCPUs (AMD EPYC).", "r²SCAN+rVV10 relaxation of a slab in our DFT code (44 atoms): 665 s on 16 vCPUs (AMD EPYC).", "r²SCAN+rVV10 single point of a slab in our DFT code (44 atoms): 310 s on 16 vCPUs (Intel Xeon)."]}